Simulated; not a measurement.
{"series": "Local modes of B_Ga–H_i(+1) across hosts", "what_changes": "the host", "about": "These values are gathered from the members' own records, and the series may have further members that aren't given here. A pair of members is compared in the methods that have both. The methods disagree on it if two put it in opposite orders, each by more than any stated margin, and it's otherwise too close to tell if one is within that margin. Signs are counted likewise. A percentage is null where the mean size is within the margin. Agreement between methods doesn't show that they're right.", "quantities": [{"quantity": "the harmonic wavenumber of the highest local vibrational mode of the defect's light atoms and their neighbours, in cm⁻¹", "methods_and_checks": ["Plane-wave PAW DFT in VASP, by finite displacements, in cells of 64 to 224 sites. Each method relaxes the defect itself, on one fixed lattice. A mode counts as local only outside the host's phonon bands, so a defect with none may still vibrate faster than one whose mode lies in a gap between them. Another method's value is for the mode that is highest in r²SCAN, though it may not be that method's own highest. It's r²SCAN's value times their ratio, which may be from a smaller cell or fewer k-points. A small v is a vacancy. For modes of H, r²SCAN passed a check against 43 measured lines, mostly stretches, in Si, Ge, III–V and II–VI compounds and oxides. Taking the anharmonic fundamental where one is given, it was 3.3% off on average and 12% at worst, and its changes between defects in one host were 15% off, with the right sign in all 61 that were over 3%. Ten of those stretches have only a harmonic value, which was 5% too high on average. With the same anharmonic shifts, HSE06 was about 4% off (mostly too high), PBEsol 6% (mostly too low) and RPBE 3%."], "members": [{"member": "wurtzite GaN", "note": "In r²SCAN it lies 373% above the host's phonon bands. The light atom with the largest share is H (94%), which is nearest to N at 1.01 Å.", "r²SCAN": 3514.0, "HSE06": 3587.0, "PBEsol": 3375.0, "RPBE": 3452.0}, {"member": "zinc-blende GaAs", "note": "In r²SCAN it lies 606% above the host's phonon bands. The light atom with the largest share is H (99%), which is nearest to As at 1.54 Å and Ga at 1.90 Å. Its form may be metastable in r²SCAN.", "r²SCAN": 2014.0, "HSE06": 2055.0, "PBEsol": 1917.0, "RPBE": 1972.0}], "agreement": {"margin": 10.0, "all methods": {"on_each_member's_sign": {"agree": 2, "disagree": 0}, "on_each_pair's_order": {"agree": 1, "disagree": 0}}, "HSE06 against r²SCAN": {"on_each_member's_sign": {"agree": 2, "disagree": 0}, "on_each_pair's_order": {"agree": 1, "disagree": 0}, "mean_difference": 57.0, "mean_absolute_difference_as_percent_of_the_mean_size": 2.1, "mean_absolute_difference_in_changes_between_members_as_percent_of_their_mean_size": 2.1}, "PBEsol against r²SCAN": {"on_each_member's_sign": {"agree": 2, "disagree": 0}, "on_each_pair's_order": {"agree": 1, "disagree": 0}, "mean_difference": -118.0, "mean_absolute_difference_as_percent_of_the_mean_size": 4.3, "mean_absolute_difference_in_changes_between_members_as_percent_of_their_mean_size": 2.8}, "RPBE against r²SCAN": {"on_each_member's_sign": {"agree": 2, "disagree": 0}, "on_each_pair's_order": {"agree": 1, "disagree": 0}, "mean_difference": -52.0, "mean_absolute_difference_as_percent_of_the_mean_size": 1.9, "mean_absolute_difference_in_changes_between_members_as_percent_of_their_mean_size": 1.3}}}]}